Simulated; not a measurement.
{"series": "Reactions with SiH3N(CH3)2 in the gas: exchange of ligands, by its Si–N(CH3)2, at a precursor's C2H5", "what_changes": "the precursor, which may be a fragment of one or the product of its earlier exchanges, and may never have been made", "about": "These values are gathered from the members' own records, and the series may have further members that aren't given here. A pair of members is compared in the methods that have both. The methods disagree on it if two put it in opposite orders, each by more than any stated margin, and it's otherwise too close to tell if one is within that margin. Signs are counted likewise. A percentage is null where the mean size is within the margin. Agreement between methods doesn't show that they're right.", "quantities": [{"quantity": "the reaction's enthalpy at 298 K, in kJ/mol", "methods_and_checks": ["Single points in def2-TZVPD in PySCF, on ωB97X-D3(BJ) structures (or in a few cases ωB97X-V's) that the learned potential OrbMol-v2 proposed, with harmonic thermal terms. Each is one reaction of free molecules in the gas, which was listed by rule, and the pair may react faster in another way. Against measurements on small molecules, ωB97M-V missed three of our five marks. Its reaction enthalpies are off by 7 kJ/mol on average (8%) in 27 cases with no transition metal, which passed, and by 20 (24%) in 14 with one, which missed. Its 16 rates of abstraction are off threefold on average, which passed. Its 12 other rates are off twentyfold, and their changes between like cases by 106%, which missed. The worst are its only two of transition metals: Ti(NMe2)4 with NH3 is ten million times too slow, for no known reason, and Fe(CO)4 with H2, which changes spin, 20,000 times too fast. Its 20 activation energies are off by 7 kJ/mol (42%), which missed. In that order CCSD(T), which lacks that Ti case, is off by 6%, 16%, elevenfold, eightfold and 21%. Four more cases have no calculated rate. Nearly all the rates are of silanes and germanes, and none is of Mo, W, Ru, Rh or Ir, nor of an exchange between centres, a silylation, an addition to an oxo or a transfer of O."], "members": [{"member": "Ga(C2H5)3 + SiH3N(CH3)2 → Ga(N(CH3)2)(C2H5)2 + SiH3CH2CH3", "ωB97M-V": -17.2, "PW6B95-D3(BJ)": -19.3, "PBE0-D3(BJ)": -19.8, "r²SCAN-D4": -23.0}, {"member": "Ru(C2H5)Cp(CO)2 + SiH3N(CH3)2 → Ru(N(CH3)2)Cp(CO)2 + SiH3CH2CH3 (Cp is cyclopentadienyl, C5H5)", "note": "Its own record has doubts.", "ωB97M-V": 71.1, "PW6B95-D3(BJ)": 69.3, "PBE0-D3(BJ)": 68.5, "r²SCAN-D4": 60.7}], "agreement": {"margin": 4.0, "all methods": {"on_each_member's_sign": {"agree": 2, "disagree": 0}, "on_each_pair's_order": {"agree": 1, "disagree": 0}}, "PW6B95-D3(BJ) against ωB97M-V": {"on_each_member's_sign": {"agree": 2, "disagree": 0}, "on_each_pair's_order": {"agree": 1, "disagree": 0}, "mean_difference": -1.95, "mean_absolute_difference_as_percent_of_the_mean_size": 4.4, "mean_absolute_difference_in_changes_between_members_as_percent_of_their_mean_size": 0.3}, "PBE0-D3(BJ) against ωB97M-V": {"on_each_member's_sign": {"agree": 2, "disagree": 0}, "on_each_pair's_order": {"agree": 1, "disagree": 0}, "mean_difference": -2.6, "mean_absolute_difference_as_percent_of_the_mean_size": 5.9, "mean_absolute_difference_in_changes_between_members_as_percent_of_their_mean_size": 0.0}, "r²SCAN-D4 against ωB97M-V": {"on_each_member's_sign": {"agree": 2, "disagree": 0}, "on_each_pair's_order": {"agree": 1, "disagree": 0}, "mean_difference": -8.1, "mean_absolute_difference_as_percent_of_the_mean_size": 18.3, "mean_absolute_difference_in_changes_between_members_as_percent_of_their_mean_size": 5.2}}}, {"quantity": "the enthalpy of the fastest path's highest saddle over the free reactants at 298 K, in kJ/mol", "methods_and_checks": ["Single points in def2-TZVPD in PySCF, on ωB97X-D3(BJ) structures (or in a few cases ωB97X-V's) that the learned potential OrbMol-v2 proposed, with harmonic thermal terms. Each is one reaction of free molecules in the gas, which was listed by rule, and the pair may react faster in another way. Against measurements on small molecules, ωB97M-V missed three of our five marks. Its reaction enthalpies are off by 7 kJ/mol on average (8%) in 27 cases with no transition metal, which passed, and by 20 (24%) in 14 with one, which missed. Its 16 rates of abstraction are off threefold on average, which passed. Its 12 other rates are off twentyfold, and their changes between like cases by 106%, which missed. The worst are its only two of transition metals: Ti(NMe2)4 with NH3 is ten million times too slow, for no known reason, and Fe(CO)4 with H2, which changes spin, 20,000 times too fast. Its 20 activation energies are off by 7 kJ/mol (42%), which missed. In that order CCSD(T), which lacks that Ti case, is off by 6%, 16%, elevenfold, eightfold and 21%. Four more cases have no calculated rate. Nearly all the rates are of silanes and germanes, and none is of Mo, W, Ru, Rh or Ir, nor of an exchange between centres, a silylation, an addition to an oxo or a transfer of O."], "members": [{"member": "Ga(C2H5)3 + SiH3N(CH3)2 → Ga(N(CH3)2)(C2H5)2 + SiH3CH2CH3", "ωB97M-V": 48.0, "PW6B95-D3(BJ)": 44.6, "PBE0-D3(BJ)": 44.1, "r²SCAN-D4": 43.2}, {"member": "Ru(C2H5)Cp(CO)2 + SiH3N(CH3)2 → Ru(N(CH3)2)Cp(CO)2 + SiH3CH2CH3 (Cp is cyclopentadienyl, C5H5)", "note": "Its own record has doubts.", "ωB97M-V": 245.9, "PW6B95-D3(BJ)": 239.5, "PBE0-D3(BJ)": 233.8, "r²SCAN-D4": 227.1}], "agreement": {"margin": 4.0, "all methods": {"on_each_member's_sign": {"agree": 2, "disagree": 0}, "on_each_pair's_order": {"agree": 1, "disagree": 0}}, "PW6B95-D3(BJ) against ωB97M-V": {"on_each_member's_sign": {"agree": 2, "disagree": 0}, "on_each_pair's_order": {"agree": 1, "disagree": 0}, "mean_difference": -4.9, "mean_absolute_difference_as_percent_of_the_mean_size": 3.3, "mean_absolute_difference_in_changes_between_members_as_percent_of_their_mean_size": 1.5}, "PBE0-D3(BJ) against ωB97M-V": {"on_each_member's_sign": {"agree": 2, "disagree": 0}, "on_each_pair's_order": {"agree": 1, "disagree": 0}, "mean_difference": -8.0, "mean_absolute_difference_as_percent_of_the_mean_size": 5.4, "mean_absolute_difference_in_changes_between_members_as_percent_of_their_mean_size": 4.1}, "r²SCAN-D4 against ωB97M-V": {"on_each_member's_sign": {"agree": 2, "disagree": 0}, "on_each_pair's_order": {"agree": 1, "disagree": 0}, "mean_difference": -11.8, "mean_absolute_difference_as_percent_of_the_mean_size": 8.0, "mean_absolute_difference_in_changes_between_members_as_percent_of_their_mean_size": 7.1}}}]}